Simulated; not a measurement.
{"material": "C2/c Nb₂O₅(111) on P6₃mc CdS(11-20)", "family": "junctions of semiconductors and insulators", "design": {"substrate": "CdS", "film": "Nb2O5", "fit": 1}, "method": "One abrupt interface between two stoichiometric slabs in vacuum, at 0 K, with the film strained to the substrate. Indices are on the axes of each space group's standard setting. Each crystal was relaxed beforehand in r²SCAN+rVV10 in VASP. The learned potential PET-MAD ranked its faces and endings, and with D3 chose the arrangement, and but for magnetic metals and some other magnets set the film's thinning and inner displacements and each slab's far face, which DFT holds as they are. r²SCAN+rVV10 in our DFT code (PAW, 480 eV, dipole correction) relaxed up to 6 Å on each side of the interface, and the same atoms of each slab alone, for up to three pairs of endings. The values are those of the pair with the highest work of separation less the cost of its two cuts, which is the potential's less what the bare slabs gain in DFT. Band edges are those of the unstrained bulk crystals in HSE06, plus any spin–orbit shift from r²SCAN in VASP, lined up by the atoms' potentials in each slab's middle, and followed to the interface along any field there.", "check_against_measurements": {"summary": "The valence offsets were compared with published measurements on 103 pairs, whatever face was measured, and the conduction offsets on 40, many of them derived from measured gaps. They were 0.91 and 0.93 eV off (root mean square). Half of the valence offsets were within 0.38 eV, but 19 missed by over 1 eV, and the worst by 3.9 eV. Sorted afterwards, those with a face that is said to be made neutral by a partly filled plane, or with a warning of a field, did no better than predicting no change, and those with a gap of over 6 eV were about 1.2 eV off. The work and the dipole are unchecked. About a fifth of the library was added after this comparison: most of its magnets, ordered alloys and semimetals, every crystal of over 24 atoms, and those with Pr, Nd or a noble gas.", "properties": {"valence offset": {"bar": "missed, with a mean error in a change of 0.92 eV, against a bar of 0.35 and 1.76 for predicting no change", "least_change_taken_as_resolved": "0.95 eV"}, "conduction offset": {"bar": "missed, with a mean error in a change of 0.70 eV, against a bar of 0.35 and 1.42 for predicting no change", "least_change_taken_as_resolved": "0.95 eV"}}}, "known_limit": "Our DFT code often warns that a k-mesh, which is shifted off Γ, lacks the crystal's symmetry. For 107 bulk crystals with that warning, the HSE06 gaps were within 0.1 eV of VASP's. Its effect on the slabs is untested.", "warnings": ["Nothing tests how far the two crystals would react in time, or whether this interface could be grown. Other faces, endings or oxygen contents can give very different values."], "substrate": {"formula": "CdS", "space_group": "P6_3mc", "lattice_lengths_A": [4.149, 4.149, 6.761], "face": "(11-20)", "cells_in_the_ending": 1, "outer_planes_before_relaxing": "Cd₂S₂, Cd₂S₂ at 2.1 Å", "on_the_relaxed_bare_face": "each element's outermost atom lies at a depth of 0.0 Å for S and 0.6 Å for Cd", "hse06_gap_eV": 2.19, "r2scan_rvv10_gap_without_spin_orbit_coupling_eV": 1.59, "spin_orbit_coupling_included": true, "bare_ionisation_energy_eV": 6.67, "bare_electron_affinity_eV": 4.48}, "film": {"formula": "Nb2O5", "space_group": "C2/c", "lattice_lengths_A": [12.77, 4.868, 5.545], "face": "(111)", "cells_in_the_ending": 1, "outer_planes_before_relaxing": "O₂, O₂ at 0.7 Å, Nb₂ at 0.9 Å, O₂ at 1.3 Å", "on_the_relaxed_bare_face": "each element's outermost atom lies at a depth of 0.0 Å for O and 0.9 Å for Nb", "note": "The lattice lengths are the unstrained crystal's, and the bare levels the strained film's.", "hse06_gap_eV": 4.11, "r2scan_rvv10_gap_without_spin_orbit_coupling_eV": 3.09, "spin_orbit_coupling_included": true, "bare_ionisation_energy_eV": 8.42, "bare_electron_affinity_eV": 4.31}, "fit": "1 cell of Nb₂O₅(111) on 1 of CdS(11-20), with [1-10] along [0001], in 48.6 Å² and 120 atoms; the film is strained by +1.0% and −4.4% in the plane and +1.0% along its normal", "values": {"valence_offset_eV": -1.43, "conduction_offset_eV": 0.48, "work_of_separation_J_per_m2": 0.52, "shortest_distance_across_A": 2.24, "interface_dipole_eV": 0.31, "alignment": "straddling (type I), with the lower conduction edge in CdS and the higher valence edge in CdS"}, "standard_errors": {}, "definitions": {"valence_offset_eV": "The film's valence edge less the substrate's.", "conduction_offset_eV": "The film's conduction edge less the substrate's.", "work_of_separation_J_per_m2": "The energy to part the interface into two relaxed slabs, with the film still strained.", "shortest_distance_across_A": "The shortest distance between an atom of the substrate and one of the film.", "interface_dipole_eV": "How far joining raises the film's levels against the substrate's, from where a common vacuum level puts them."}, "search": ["the learned potential PET-MAD, with D3's dispersion, relaxed 32 placings, and has a work of separation of 0.51 J/m² for this one", "CdS ends, before relaxing and in one cell of its face, in Cd₂S₂, Cd₂S₂ at 2.1 Å", "Nb₂O₅ ends, before relaxing and in one cell of its face, in O₂, O₂ at 0.7 Å, Nb₂ at 0.9 Å, O₂ at 1.3 Å"], "other_endings": [], "bonding": "shortest distance across 2.24 Å (O–Cd, the film's atom first); contacts within 1.17 times their covalent radii and 0.7 Å of both atoms' shortest: O–Cd 2.1 per nm² at 2.24 Å, Nb–S 2.1 per nm² at 2.64 Å", "structure": {"cell_A": [[6.761, 0.0, 0.0], [0.0, 7.187, 0.0], [0.0, 0.0, 51.2]], "symbols": "Cd Cd S S Cd Cd S S Cd Cd S S Cd Cd S S Cd Cd S S Cd Cd S S Cd Cd S S Cd Cd S S Cd Cd S S O O O O Nb Nb O O Nb Nb O O O O O O O O Nb Nb O O Nb Nb O O O O O O O O Nb Nb O O Nb Nb O O O O O O O O Nb Nb O O Nb Nb O O O O O O O O Nb Nb O O Nb Nb O O O O O O O O Nb Nb O O Nb Nb O O O O", "substrate_atoms": 36, "positions_from_the_learned_potential_A": [[6.43, 4.38, 7.21], [3.05, 2.8, 7.21], [4.12, 4.92, 6.6], [0.74, 2.27, 6.59], [6.75, 1.17, 8.71], [3.37, 6.02, 8.72], [4.19, 1.24, 8.81], [0.81, 5.95, 8.81], [6.74, 4.77, 10.91], [3.36, 2.42, 10.91], [4.19, 4.81, 10.84], [0.81, 2.37, 10.84], [0.0, 1.2, 12.93], [3.38, 5.99, 12.93], [4.22, 1.2, 12.93], [0.84, 5.99, 12.93], [0.0, 4.79, 15.01], [3.38, 2.4, 15.01], [4.22, 4.79, 15.01], [0.84, 2.4, 15.01], [0.0, 1.2, 17.08], [3.38, 5.99, 17.08], [4.22, 1.2, 17.08], [0.84, 5.99, 17.08], [6.73, 4.74, 19.08], [3.37, 2.35, 19.18], [4.2, 4.74, 19.12], [0.81, 2.36, 19.2], [6.72, 1.15, 21.3], [3.39, 5.87, 21.26], [4.19, 1.11, 21.23], [0.85, 6.01, 21.1], [6.45, 4.57, 22.72], [3.36, 2.41, 23.22], [4.13, 4.75, 23.32], [0.81, 2.46, 23.28], [4.51, 6.2, 44.61], [1.58, 5.62, 44.4], [2.71, 1.19, 44.0], [6.55, 0.82, 43.79], [4.56, 0.78, 43.73], [4.64, 4.61, 43.55], [4.8, 2.87, 44.13], [1.05, 3.24, 43.14], [1.23, 1.47, 42.82], [1.29, 5.17, 42.77], [6.09, 5.13, 42.58], [3.23, 4.55, 42.35], [4.4, 0.3, 42.05], [1.78, 6.86, 41.83], [2.67, 2.07, 41.22], [0.07, 1.53, 41.07], [1.23, 4.31, 40.56], [5.09, 3.66, 40.33], [3.15, 3.67, 40.25], [3.06, 0.21, 40.26], [3.42, 5.66, 39.94], [6.24, 6.31, 39.77], [6.48, 4.55, 39.39], [6.43, 1.07, 39.38], [4.51, 1.07, 39.36], [1.64, 0.41, 39.01], [2.79, 3.2, 38.57], [0.21, 2.7, 38.43], [1.09, 5.09, 37.84], [5.28, 4.58, 37.7], [6.42, 0.19, 37.27], [3.53, 6.73, 36.98], [1.61, 6.72, 36.93], [1.57, 3.22, 36.89], [1.84, 1.49, 36.5], [4.67, 2.16, 36.44], [4.93, 0.42, 36.05], [4.9, 4.11, 36.01], [2.98, 4.1, 35.96], [0.09, 3.46, 35.67], [1.24, 6.25, 35.23], [5.42, 5.74, 35.09], [6.3, 0.95, 34.51], [3.72, 0.45, 34.37], [4.87, 3.23, 33.93], [1.98, 2.59, 33.64], [0.05, 2.58, 33.59], [0.02, 6.27, 33.55], [0.29, 4.54, 33.17], [3.12, 5.2, 33.1], [3.38, 3.47, 32.71], [3.35, 7.16, 32.67], [1.43, 7.15, 32.63], [5.3, 6.51, 32.34], [6.45, 2.11, 31.9], [3.87, 1.61, 31.75], [4.75, 4.0, 31.17], [2.17, 3.49, 31.03], [3.31, 6.28, 30.59], [0.43, 5.64, 30.33], [5.27, 5.63, 30.25], [5.23, 2.15, 30.2], [5.48, 0.4, 29.82], [1.56, 1.07, 29.72], [1.83, 6.5, 29.39], [1.82, 3.02, 29.36], [6.64, 3.02, 29.27], [3.74, 2.38, 28.98], [4.87, 5.14, 28.58], [2.28, 4.66, 28.42], [3.16, 7.08, 27.78], [0.52, 6.5, 27.78], [1.72, 2.14, 27.1], [5.67, 1.59, 26.88], [3.72, 1.49, 26.81], [3.65, 5.2, 26.86], [3.91, 3.44, 26.47], [6.75, 3.96, 25.71], [0.35, 2.12, 25.87], [0.28, 5.93, 26.11], [5.07, 6.05, 26.02], [2.15, 5.49, 25.75], [3.46, 1.18, 25.08], [0.43, 0.3, 25.07]], "relaxed_positions_A": [[6.43, 4.38, 7.21], [3.05, 2.8, 7.21], [4.12, 4.92, 6.6], [0.74, 2.27, 6.59], [6.75, 1.17, 8.71], [3.37, 6.02, 8.72], [4.19, 1.24, 8.81], [0.81, 5.95, 8.81], [6.74, 4.77, 10.91], [3.36, 2.42, 10.91], [4.19, 4.81, 10.84], [0.81, 2.37, 10.84], [0.0, 1.2, 12.93], [3.38, 5.99, 12.93], [4.22, 1.2, 12.93], [0.84, 5.99, 12.93], [0.0, 4.79, 15.01], [3.38, 2.4, 15.01], [4.22, 4.79, 15.01], [0.84, 2.4, 15.01], [0.0, 1.2, 17.08], [3.38, 5.99, 17.08], [4.22, 1.2, 17.08], [0.84, 5.99, 17.08], [6.74, 4.75, 19.08], [3.37, 2.35, 19.17], [4.21, 4.75, 19.13], [0.82, 2.36, 19.2], [6.72, 1.16, 21.29], [3.4, 5.88, 21.26], [4.19, 1.11, 21.23], [0.86, 6.01, 21.11], [6.46, 4.59, 22.74], [3.36, 2.41, 23.23], [4.13, 4.76, 23.34], [0.81, 2.47, 23.31], [4.51, 6.19, 44.6], [1.58, 5.6, 44.39], [2.71, 1.17, 43.99], [6.54, 0.81, 43.79], [4.56, 0.76, 43.73], [4.64, 4.6, 43.54], [4.8, 2.85, 44.12], [1.05, 3.22, 43.14], [1.23, 1.45, 42.81], [1.29, 5.15, 42.76], [6.09, 5.11, 42.58], [3.23, 4.53, 42.34], [4.4, 0.28, 42.04], [1.78, 6.84, 41.82], [2.67, 2.05, 41.21], [0.06, 1.51, 41.06], [1.22, 4.29, 40.56], [5.09, 3.65, 40.32], [3.15, 3.65, 40.24], [3.06, 0.2, 40.25], [3.41, 5.64, 39.94], [6.24, 6.29, 39.77], [6.48, 4.54, 39.38], [6.43, 1.05, 39.37], [4.51, 1.05, 39.35], [1.64, 0.39, 39.0], [2.79, 3.19, 38.56], [0.21, 2.68, 38.42], [1.09, 5.07, 37.84], [5.27, 4.57, 37.7], [6.42, 0.17, 37.26], [3.53, 6.71, 36.97], [1.6, 6.7, 36.92], [1.57, 3.2, 36.88], [1.84, 1.47, 36.49], [4.67, 2.14, 36.43], [4.93, 0.4, 36.04], [4.9, 4.09, 36.0], [2.98, 4.08, 35.96], [0.09, 3.44, 35.66], [1.24, 6.23, 35.23], [5.42, 5.73, 35.08], [6.3, 0.93, 34.5], [3.72, 0.43, 34.36], [4.86, 3.22, 33.92], [1.98, 2.57, 33.63], [0.05, 2.56, 33.58], [0.02, 6.25, 33.55], [0.29, 4.52, 33.16], [3.12, 5.19, 33.09], [3.38, 3.45, 32.7], [3.35, 7.14, 32.66], [1.42, 7.13, 32.62], [5.3, 6.49, 32.33], [6.45, 2.09, 31.89], [3.86, 1.59, 31.75], [4.75, 3.98, 31.16], [2.17, 3.47, 31.02], [3.31, 6.26, 30.58], [0.44, 5.61, 30.33], [5.27, 5.62, 30.24], [5.22, 2.14, 30.19], [5.49, 0.39, 29.82], [1.55, 1.06, 29.73], [1.83, 6.5, 29.38], [1.8, 3.01, 29.34], [6.63, 3.02, 29.26], [3.73, 2.36, 28.97], [4.87, 5.13, 28.56], [2.29, 4.64, 28.42], [3.14, 7.07, 27.8], [0.51, 6.48, 27.78], [1.72, 2.16, 27.15], [5.66, 1.58, 26.88], [3.72, 1.48, 26.82], [3.64, 5.2, 26.84], [3.9, 3.43, 26.47], [6.73, 3.95, 25.74], [0.36, 2.12, 25.89], [0.27, 5.93, 26.1], [5.06, 6.09, 26.03], [2.14, 5.49, 25.75], [3.4, 1.17, 25.1], [0.43, 0.31, 25.08]], "largest_force_eV_per_A": 0.063}, "run_times": ["structure search with the learned potential PET-MAD and D3 (120 atoms): 364 s on 16 vCPUs (AMD EPYC).", "r²SCAN+rVV10 potentials and edges of a bulk crystal in our DFT code, 2 runs (4 to 14 atoms): 5 to 8 s each on 16 vCPUs (Intel Xeon).", "HSE06 band edges of a bulk crystal in our DFT code, 2 runs (4 to 14 atoms): 19 to 23 s each on 16 vCPUs (Intel Xeon).", "r²SCAN+rVV10 relaxation of a slab in our DFT code, 3 runs (36 to 120 atoms): 16 to 736 s each on 16 vCPUs (AMD EPYC, Intel Xeon).", "r²SCAN+rVV10 single point of a slab in our DFT code, 3 runs (36 to 120 atoms): 40 to 168 s each on 16 vCPUs (AMD EPYC, Intel Xeon)."]}